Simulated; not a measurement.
{"formula": "Hf4NbGa3", "space_group": "I4/mcm", "property": "orbital make-up of the electronic states", "method": {"name": "r²SCAN, with Löwdin's projections of the states", "program": "our DFT code", "known_error": "In our tests on 61 crystals, our DFT code and VASP agreed within 0.05 eV on a centre and 1 point on a share nine times in ten, but another choice of orbitals often changes a share by 10 to 60% of itself, and typically moves a centre by 0.1 eV, or by 0.3 for an early metal's d and 0.7 for a metal's p."}, "notes": ["Our DFT code projects the states on free atoms' orbitals, made orthogonal by Löwdin's method, and our own script averages over energy, so counts and shares are approximate.", "A shell's centre is the mean energy of the middle 80% of its filled states, over all its element's atoms, and its marks are the means around their 10% and 90% points. Its count includes its share of the bonds, so a formally empty shell has one too.", "Energies are from the Fermi level, and states are counted down to −17 eV. A shell may have gaps between its marks, so its centre is a mean and needn't be a level. Weight in a distant band can pull a mark far out, and the centre too.", "Densities of states are of both spins, and are converged to about 5%, except beside narrow peaks and in dips. Those at the Fermi level are averaged over about 0.1 eV, so beside a steep edge they take in its tail.", "The rest of the states lies in shells that aren't named, such as most elements' outer s, or in no orbital, as between the atoms. Most metals' empty p shells aren't projected on, so their neighbours' counts and shares take in part of that weight.", "These states are calculated without spin–orbit coupling, which would split Hf 5d."], "caution": "The crystal's structure or ground state is in some doubt; see the notes after the results.", "structure": {"cell": {"a": 10.624, "c": 5.296}, "sites": [["Hf", "16k", 0.079, 0.2202, 0], ["Nb", "4b", 0, 0.5, 0.25], ["Ga", "4a", 0, 0, 0.25], ["Ga", "8h", 0.1611, 0.6611, 0]], "relaxed_in": "r²SCAN", "starting_structure": "a guess, made by putting other elements into another crystal's structure, and relaxing or resizing it with learned potentials"}, "values": {"filled_shells": {"Hf 5d": {"electrons_per_atom": 3.0, "centre_eV": -1.78, "lower_mark_eV": -5.5, "upper_mark_eV": -0.3}, "Nb 4d": {"electrons_per_atom": 4.2, "centre_eV": -1.83, "lower_mark_eV": -4.4, "upper_mark_eV": -0.4}, "Ga 4s": {"electrons_per_atom": 1.1, "centre_eV": -6.81, "lower_mark_eV": -8.6, "upper_mark_eV": -3.3}, "Ga 4p": {"electrons_per_atom": 2.5, "centre_eV": -2.47, "lower_mark_eV": -5.6, "upper_mark_eV": -0.9}}, "states_at_the_fermi_level_per_eV_per_atom": 0.7, "mean_states_per_eV_per_atom_in_ranges_from_the_fermi_level": {"−1.5 to 0 eV": 0.87, "−0.3 to 0 eV": 0.71, "0 to 0.3 eV": 0.67, "0 to 1.5 eV": 0.59}, "shares_at_the_fermi_level_percent": {"Hf 5d": 66, "Nb 4d": 14, "Ga 4p": 12, "Ga 4s": 1, "the rest": 7}, "states_at_the_fermi_level_per_eV_per_atom_of_its_element": {"Hf 5d": 0.92, "Nb 4d": 0.79, "Ga 4s": 0.02, "Ga 4p": 0.22}}, "ground_state": {"method": "r²SCAN", "program": "our DFT code", "energy_above_hull_meV_per_atom": 25, "magnetic_order": "ferrimagnetic", "kind_of_order_is_decided_in_this_method": false}, "notes_on_the_results": {"notes": ["Within 1.5 eV of the Fermi level the density of states, per eV and atom and averaged over about 0.1 eV, is highest (1.20) at −1.40 eV. It stays above half of that from −2.48 to +0.62 eV, which reaches beyond those 1.5 eV. Within 1.5 eV of the Fermi level it is lowest (0.47) at +1.45 eV.", "The remaining notes are on the crystal's structure and ground state.", "The magnetic order is undecided, since the lowest states are too close to rank with confidence. DFT often gives a metal weak moments that the real one lacks, so this one's may not be real."]}, "run_times": {"this_property": ["Our DFT code, r²SCAN single point with density of states (16 atoms, 8×8×8 k-mesh, 14×14×14 k-mesh for the density of states, spin-polarised): 5.0 min on 16 vCPUs (Intel Xeon)."]}}